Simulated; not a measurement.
{"formula": "Cu2SnO3", "space_group": "Imm2", "property": "plasma frequency and Fermi velocity", "method": {"name": "r²SCAN", "program": "The DFT code and BoltzTraP2 26.3.1", "known_error": "In our tests on 28 metals, its plasma frequencies missed the measured ones by 13% in the median and were mostly too high, most of all in the magnets Fe and FeSn, at 1.7 and 2.6 times the measured."}, "notes": ["BoltzTraP2 interpolated the bands from 2887 irreducible k-points. The sums over the Fermi surface are at 300 K, without spin–orbit coupling. The plasma frequency is Drude's, unscreened. All electrons are taken to have one mean free path λ, which isn't calculated. Correlations that make electrons heavier are left out.", "The remaining notes are on the crystal's structure and ground state.", "r²SCAN puts Cu's and Ag's filled d levels too high, so such a compound's gap is typically 0.8 to 1.5 eV too narrow, and can close."], "caution": "Some of these results are doubtful; see the notes after them.", "structure": {"cell": {"a": 3.398, "b": 11.093, "c": 4.128}, "sites": [["Cu", "4d", 0, 0.2908, 0], ["Sn", "2a", 0, 0, 0.0141], ["O", "2b", 0, 0.5, 0.2587], ["O", "4d", 0, 0.1489, 0.2837]], "relaxed_in": "r²SCAN", "starting_structure": "a guess, made by putting other elements into a known structure and scaling its cell"}, "values": {"plasma_frequency_eV": 0.9, "rms_fermi_velocity_1e5_m_per_s": 1.49, "resistivity_times_mean_free_path_1e-16_ohm_m2": 108, "lowest_plasma_frequency_eV": 0.82, "highest_plasma_frequency_eV": 1.0, "resistivity_times_mean_free_path_along_best_axis_1e-16_ohm_m2": 74.5, "resistivity_times_mean_free_path_along_worst_axis_1e-16_ohm_m2": 154}, "ground_state": {"method": "r²SCAN", "program": "dft", "energy_above_hull_meV_per_atom": 345, "magnetic_order": "none"}, "notes_on_the_results": {"notes": ["The plasma frequency is 1.00 eV along a, 0.88 along c and 0.82 along b, with a root mean square of 0.90. On their own k-mesh, these sums have 0.18 states per eV and atom at the Fermi level.", "The resistivity times λ is 74.5 × 10⁻¹⁶ Ω m² along a, 129 along c and 154 along b, with a harmonic mean of 108.", "In this method it has few carriers, whose number rests on a slight overlap of the bands, so these figures are only rough.", "The remaining notes are on the crystal's structure and ground state.", "The crystal's relaxation moved far from the starting structure.", "Another structure of this formula, one built by analogy in space group P6_322, lies 225 meV per atom below the crystal."]}, "run_times": {"this_property": ["r²SCAN single point with band energies, 4 runs (6 atoms, 576 k-points): from 14 s to 19 s (both of those: bands at 320 k-points) on 4 vCPUs (AMD EPYC), summing to 64 s.", "r²SCAN single point with band energies, 4 runs (6 atoms, 576 k-points): from 9 s (bands at 408 k-points) to 19 s (bands at 1,443 k-points) on 16 vCPUs (AMD EPYC), summing to 59 s.", "BoltzTraP2, band interpolation and Boltzmann transport, 4 runs (6 atoms, 3 bands): from 3 s (408 irreducible k-points) to 44 s (2,887 irreducible k-points) on 4 vCPUs (Intel Xeon), summing to 58 s.", "Together these used 24 vCPU-minutes."]}}